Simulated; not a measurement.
{"formula": "Gd6IrI10", "space_group": "P-1", "property": "orbital make-up of the electronic states", "method": {"name": "r²SCAN+rVV10, with Löwdin's projections of the states", "program": "our DFT code", "known_error": "In our tests on 61 crystals, our DFT code and VASP agreed within 0.05 eV on a centre and 1 point on a share nine times in ten, but another choice of orbitals often changes a share by 10 to 60% of itself, and typically moves a centre by 0.1 eV, or by 0.3 for an early metal's d and 0.7 for a metal's p."}, "notes": ["Our DFT code projects the states on free atoms' orbitals, made orthogonal by Löwdin's method, and our own script averages over energy, so counts and shares are approximate.", "A shell's centre is the mean energy of the middle 80% of its filled states, over all its element's atoms, and its marks are the means around their 10% and 90% points. Its count includes its share of the bonds, so a formally empty shell has one too.", "r²SCAN puts Gd's filled 4f states about 3 eV too high, and its empty ones too low.", "Energies are from the valence-band top, and states are counted down to −12 eV, or −17 for Gd 5d and I 5p. A shell may have gaps between its marks, so its centre is a mean and needn't be a level. Weight in a distant band can pull a mark far out, and the centre too.", "The shares of the highest filled and the lowest empty state are means over any states that are degenerate with them. Those within 0.3 eV can differ, since a flatter band nearby can outweigh that state.", "The rest of the states lies in shells that aren't named, such as most elements' outer s, or in no orbital, as between the atoms. Most metals' empty p shells aren't projected on, so their neighbours' counts and shares take in part of that weight.", "The d shell of Gd is wide enough to take in part of the neighbours' states, so its weight in the filled states can be too high.", "These states are calculated without spin–orbit coupling, which would split Gd 4f, I 5p and Ir 5d.", "The remaining notes are on the crystal's structure and ground state.", "r²SCAN+rVV10 can choose the wrong magnetic order, or give one to a crystal that really has none."], "caution": "The crystal's structure or ground state is in some doubt; see the notes after the results.", "structure": {"cell": {"a": 7.688, "b": 9.595, "c": 9.678, "alpha": 107.81, "beta": 97.25, "gamma": 105.32}, "sites": [["Gd", "2i", 0.0289, 0.7158, 0.9152], ["Gd", "2i", 0.1142, 0.0396, 0.7534], ["Gd", "2i", 0.3627, 0.1331, 0.1727], ["Ir", "1a", 0, 0, 0], ["I", "2i", 0.0885, 0.3732, 0.8157], ["I", "2i", 0.2053, 0.7299, 0.6404], ["I", "2i", 0.2719, 0.0909, 0.4676], ["I", "2i", 0.364, 0.4645, 0.2772], ["I", "2i", 0.4503, 0.812, 0.0935]], "relaxed_in": "r²SCAN+rVV10", "starting_structure": "a guess, made by putting other elements into another crystal's structure, and relaxing or resizing it with learned potentials"}, "values": {"filled_shells": {"Gd 5d": {"electrons_per_atom": 2.0, "centre_eV": null, "lower_mark_eV": null, "upper_mark_eV": -0.3}, "Gd 4f": {"electrons_per_atom": 7.1, "centre_eV": -6.07, "lower_mark_eV": -6.2, "upper_mark_eV": -5.9}, "Ir 5d": {"electrons_per_atom": 7.8, "centre_eV": -2.98, "lower_mark_eV": -3.7, "upper_mark_eV": -2.7}, "I 5p": {"electrons_per_atom": 5.3, "centre_eV": -4.11, "lower_mark_eV": -5.4, "upper_mark_eV": -3.0}}, "shares_within_0.3_eV_of_the_valence_band_top_percent": {"Gd 5d": 68, "I 5p": 8, "Gd 4f": 5, "the rest": 19}, "shares_within_0.3_eV_of_the_conduction_band_bottom_percent": {"Gd 5d": 67, "I 5p": 9, "Gd 4f": 8, "the rest": 15}, "shares_of_the_highest_filled_state_percent": {"Gd 5d": 71, "I 5p": 9, "Gd 4f": 4, "the rest": 16}, "shares_of_the_lowest_empty_state_percent": {"Gd 5d": 68, "I 5p": 9, "Gd 4f": 9, "the rest": 14}}, "ground_state": {"method": "r²SCAN+rVV10", "program": "our DFT code", "energy_above_hull_meV_per_atom": 0, "magnetic_order": "antiferromagnetic", "kind_of_order_is_decided_in_this_method": false}, "notes_on_the_results": {"notes": ["Part of Gd 5d lies far down, among the s bands, which pull its lower mark down to −8.7 eV, and can pull its centre too, which comes out at −3.19 eV, so neither is given as a value.", "The remaining notes are on the crystal's structure and ground state.", "The magnetic order is undecided, since the lowest states are too close to rank with confidence.", "The ground state's band edges weren't searched for again with spin–orbit coupling, so its gap with that may be too wide.", "In r²SCAN+rVV10, a gap as narrow as this crystal's is often half the real one, or less."]}, "run_times": {"this_property": ["Our DFT code, r²SCAN+rVV10 single point with density of states (34 atoms, 36 k-points, 192-point k-mesh for the density of states, spin-polarised): 20 min on 16 vCPUs (Intel Xeon)."]}}